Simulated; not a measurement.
{"formula": "V11Al", "space_group": "Immm", "property": "magnetic ground state among collinear orders", "method": {"name": "r²SCAN", "program": "dft", "known_error": "On metals of V to Ni other than oxides and halides in our tests, it told rightly whether a magnet has a net moment or is an antiferromagnet in 82 of 96, made strong magnets' net moments 14% too large on average, and gave moments to 13 of 22 that have no magnetic order. Its competing phases and elements may have used one too. Put on one zero, their energies agreed within 0.13 meV per atom in nine of ten, but about one magnetic run in fifty ended in another state."}, "notes": ["The moments are spins alone, and a site's is that within a sphere whose radius is about 0.4 of its atom's shortest bond.", "A label such as V2 counts that element's sites, in the structure's order.", "r²SCAN can give a metal moments that are too large, or that the real one lacks, and can choose the wrong order."], "caution": "Some of these results are doubtful; see the notes after them.", "structure": {"cell": {"a": 4.263, "b": 6.03, "c": 12.776}, "sites": [["V", "2a", 0, 0, 0], ["V", "4h", 0, 0.268, 0.5], ["V", "4i", 0, 0, 0.3375], ["V", "4j", 0.5, 0, 0.1683], ["V", "8l", 0, 0.2431, 0.1725], ["Al", "2d", 0.5, 0, 0.5]], "relaxed_in": "r²SCAN", "starting_structure": "a guess, made by putting other elements into another crystal's structure, and relaxing or resizing it with learned potentials"}, "values": {"magnetic_order": "antiferromagnetic", "kind_of_order_is_decided_in_this_method": true, "net_moment_μB_per_formula_unit": 0.0, "site_moments_μB": {"V2": [1.22, -1.22], "V5": [0.97, -0.97]}, "list_of_orders": [{"order": "the ground state's order (spins opposed in all of the V2–V2 pairs at 2.72 Å)", "energy_meV_per_magnetic_atom": -11.9}, {"order": "no moments", "energy_meV_per_magnetic_atom": 0}]}, "ground_state": {"method": "r²SCAN", "program": "dft", "energy_above_hull_meV_per_atom": 16}, "notes_on_the_results": {"notes": ["By their coarse meshes of k-points, the list's energies can be several meV off.", "Spins are opposed in all of the V2–V2 pairs at 2.80 Å and in all of the V5–V5 pairs at 2.91 Å. The spins form alternating (110) layers, 1.8 Å apart.", "This is the lowest state found from 14 collinear starts. The list's distances and energies, per magnetic atom, are from rougher runs with fewer k-points, on the structure relaxed from parallel spins. With the two compared states relaxed and with the full k-points, this state lies 19.5 meV per magnetic atom below the state without moments. The atoms that count as magnetic here are 6/11 of the V."]}}